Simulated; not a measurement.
{"property": "ideal shear strength", "host": "AuAl2", "host_structure": "fluorite-type", "load": "shear on (0 0 1) along [1 0 0]", "series": ["Ideal strengths of fluorite-type AuAl2", "The ideal strength of fluorite-type crystals in shear on (0 0 1) along [1 0 0]"], "definition": "The crystal's (0 0 1) planes, whose normal is z, are sheared evenly towards [1 0 0], which is x, with its atoms and the other five stresses relaxed. The ideal strength is the first peak of the true stress against the engineering strain, along a path that keeps the cell's periodicity and the symmetry that the load leaves. It is an upper bound for a crystal with no defects, and real ones usually fail far below it.", "method": "r²SCAN, PBEsol and RPBE each relaxed the crystal and followed its own path, in VASP 6.6.1 (a patched build), in a cell of 3 atoms with 2,744 k-points and Methfessel–Paxton smearing of 0.2 eV. All values are from plane waves to 600 eV and the PAW datasets Au_sv_GW and Al. Stresses were corrected for the basis's Pulay stress. An optimiser of ours relaxed whatever the load's symmetry leaves free, until what was left should change the stress by about 1% or 0.02 GPa, though a point, even the peak, can be some 6% high where the crystal is about to give way. The highest point was then nudged, within that symmetry, and relaxed again more tightly. A fall of under 2% or 0.12 GPa isn't counted as a peak. The peak is the highest calculated point, so its strain can be off by half a step, and its stress can be about 2% low. The runs had no spin. r²SCAN's path was tested near its highest stress, and further back if it was unstable there. The test took the phonons by finite displacements (Phonopy), at the 8 wavevectors of a supercell of 24 atoms with 160 k-points, and long waves in every direction from the elastic constants under that stress. It misses instabilities at other wavevectors, and any that has healed by that strain. Wavevectors are in the conventional cell's reciprocal vectors. There is no spin–orbit coupling, zero-point motion or temperature.", "known_errors": "On the cases calculated so far, the main method missed its check against published measurements, most of them taken from abstracts or at second hand: a crystal's lowest limit in shear differed from the stress at an indenter's first pop-in by 38% (1.9 GPa) at the median of 22 crystals, and was the higher in 12, and the order was right in 83% of the pairs whose measurements differ by over 30%. In a sample of cases, a finer k-mesh with less smearing moved most peaks by under 1%, but several metals' by up to 7%. Where a curve pauses, the mesh can also decide whether that pause counts as the first peak, and so change the value severalfold. Single points in a second code, our DFT code, on the same structures gave most peak stresses within 2%, and all over 1 GPa within 6%. A metal's first slope is less certain than its peak. ", "doubts": ["Some of these results are doubtful; see the notes after them."], "peak_stress_GPa": {"r2SCAN": 5.15, "PBEsol": 4.19, "RPBE": 4.09}, "agreement": "The methods span 1.06 GPa, or 24% of their mean size.", "strain_at_the_peak_percent": {"r2SCAN": 24.5, "PBEsol": 17.5, "RPBE": 17.5}, "how_the_path_ends": {"r2SCAN, PBEsol and RPBE": "The stress passes through a smooth peak."}, "earlier_instability": "In r²SCAN no tested phonon or long wave is clearly unstable at a strain of 17.5%, where the stress is 98% of its highest.", "peak_stress_over_modulus_under_this_load_r2SCAN": 0.094, "unstrained_crystal": {"space_group": "Fm-3m (225)", "conventional_cell_to_which_the_indices_refer": {"r2SCAN": {"a_ang": 6.006}, "PBEsol": {"a_ang": 6.003}, "RPBE": {"a_ang": 6.097}}, "modulus_under_this_load_from_the_elastic_constants_r2SCAN_GPa": 55, "the_same_from_a_parabola_through_the_path's_first_three_points_r2SCAN_GPa": 54, "structure_r2SCAN": {"cell_ang": [[0.0, 3.003, 3.003], [3.003, 0.0, 3.003], [3.003, 3.003, 0.0]], "atoms_ang": ["Au 0.000 0.000 0.000", "Al 1.501 1.501 1.501", "Al 4.504 4.504 4.504"]}}, "path_r2SCAN": {"columns": ["strain_percent", "stress_GPa", "energy_meV_per_atom", "volume_change_percent", "strain_along_z_percent", "the_Al–Al_bond_that_stretches_most_ang"], "rows": ["0.0 | 0.0 | 0.0 | 0.0 | 0.0 | 3.003", "1.4 | 0.74 | 0.6 | 0.0 | 0.0 | 3.032", "3.5 | 1.82 | 3.6 | 0.0 | -0.2 | 3.086", "7.0 | 3.42 | 14.2 | -0.1 | -0.6 | 3.199", "10.5 | 3.99 | 29.8 | -0.4 | -1.7 | 3.352", "14.0 | 4.84 | 48.1 | -0.7 | -2.6 | 3.483", "14.9 | 4.84 | 53.2 | -0.9 | -2.9 | 3.523", "15.8 | 4.83 | 58.4 | -1.0 | -3.3 | 3.56", "17.5 | 5.05 | 68.9 | -1.4 | -3.9 | 3.629", "21.0 | 5.08 | 90.9 | -2.2 | -5.4 | 3.763", "23.2 | 5.11 | 104.6 | -2.7 | -6.1 | 3.828", "24.5 | 5.15 | 112.5 | -2.9 | -6.4 | 3.857", "26.2 | 5.01 | 122.9 | -3.0 | -6.7 | 3.891", "28.0 | 4.92 | 133.2 | -3.2 | -7.0 | 3.923"]}, "tests_of_stability_r2SCAN": {"columns": ["strain_percent", "lowest_phonon", "stiffness_of_the_softest_long_wave_GPa"], "rows": ["17.5 | 1.01 THz at q = (0.5, 0.5, -0.5) | 8.8"]}, "path_PBEsol_strain_percent_and_stress_GPa": "0.0 0.0; 1.4 0.69; 3.5 1.68; 7.0 3.11; 8.8 3.45; 9.6 3.47; 10.5 3.46; 14.0 4.13; 14.9 4.06; 15.8 4.04; 17.5 4.19; 19.2 4.06; 21.0 3.76", "path_RPBE_strain_percent_and_stress_GPa": "0.0 0.0; 1.4 0.66; 3.5 1.55; 7.0 2.84; 8.8 3.15; 9.6 3.18; 10.5 3.21; 14.0 3.86; 14.9 3.84; 15.8 3.89; 17.5 4.09; 18.4 4.08; 19.2 3.94; 21.0 3.62", "at_the_highest_stress_r2SCAN": {"space_group": "C2/m (12)", "stresses_xx_yy_zz_yz_xz_xy_GPa_tension_positive": [-0.01, -0.01, 0.0, 0.0, 5.15, 0.0], "bonds_in_the_cell_with_their_lengths_unstrained_and_here_ang": ["1 Al–Al: 3.00 to 3.86", "4 Au–Al: 2.60 to 2.66", "4 Au–Al: 2.60 to 2.60", "2 Al–Al: 3.00 to 2.95", "2 Al–Al: 3.00 to 2.87", "1 Al–Al: 3.00 to 2.79"], "structure": {"cell_ang": [[0.736, 3.323, 2.811], [3.551, 0.0, 2.811], [2.816, 3.323, 0.0]], "atoms_ang": ["Au 0.000 0.000 0.000", "Al 1.776 1.394 1.405", "Al 5.327 5.251 4.216"]}}, "notes_on_the_results": {"doubts": ["In r²SCAN the structure changes abruptly, or the stress dips, just past 14.0% strain and 4.84 GPa, so its highest stress may be another form's.", "In PBEsol the structure changes abruptly, or the stress dips, just past 9.6% strain and 3.47 GPa, so its highest stress may be another form's.", "In RPBE the structure changes abruptly, or the stress dips, just past 14.0% strain and 3.86 GPa, so its highest stress may be another form's."]}, "run_times": ["r²SCAN relaxation of the crystal, in VASP (3 atoms): 247 s on 16 vCPUs (AMD EPYC).", "r²SCAN relaxations along the path, in VASP, 4 runs (3 atoms): 307 to 1,438 s each on 16 vCPUs (AMD EPYC, Intel Xeon).", "r²SCAN phonons and stiffness of the unstrained crystal, in VASP (24 atoms): 1,715 s on 32 vCPUs (AMD EPYC).", "r²SCAN phonons and stiffness of the strained crystal, in VASP (24 atoms): 3,666 s on 32 vCPUs (AMD EPYC).", "PBEsol relaxation of the crystal, in VASP (3 atoms): 29 s on 16 vCPUs (AMD EPYC).", "PBEsol relaxations along the path, in VASP (3 atoms): 1,246 s on 16 vCPUs (AMD EPYC).", "RPBE relaxation of the crystal, in VASP (3 atoms): 33 s on 16 vCPUs (AMD EPYC).", "RPBE relaxations along the path, in VASP (3 atoms): 1,247 s on 16 vCPUs (Intel Xeon)."]}